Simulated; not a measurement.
{"formula": "Fr2CoSe2", "space_group": "Ibam", "property": "magnetic ground state among collinear orders", "method": {"name": "r²SCAN+rVV10", "program": "dft", "known_error": "On insulators without a U in our tests, it told rightly whether a magnet has a net moment or is an antiferromagnet in 124 of 135, missed measured ordered moments by 0.4 μB on average, and gave an order to 9 of 22 that really have none."}, "notes": ["The moments are spins alone, and a site's is that within a sphere whose radius is about 0.4 of its atom's shortest bond.", "The values with spin–orbit coupling rest on a further run, with no atom moved and the spins started along c. All the others leave it out.", "Nearly all the compounds of Fr from which the hull is built are copies of like elements' compounds, so a missing competing phase is likelier than usual.", "Without a U, the gap in r²SCAN+rVV10 of a compound with moments on an open d shell can be several times too narrow."], "caution": "Some of these results are doubtful; see the notes after them.", "structure": {"cell": {"a": 7.489, "b": 14.501, "c": 6.584}, "sites": [["Fr", "8j", 0.1658, 0.3497, 0], ["Co", "4a", 0, 0, 0.25], ["Se", "8j", 0.1673, 0.0911, 0]], "relaxed_in": "r²SCAN+rVV10", "starting_structure": "a guess, made by putting other elements into another crystal's structure, with its cell estimated from like compounds, by learned potentials and a fit to DFT's volumes"}, "values": {"magnetic_order": "antiferromagnetic", "kind_of_order_is_decided_in_this_method": true, "net_moment_μB_per_formula_unit": 0.0, "site_moments_μB": {"Co": [2.32, -2.32]}, "with_spin_orbit": {"sizes_of_spin_moments_μB": {"Co": 2.31}}, "without_it_on_the_same_k_points": {"sizes_of_spin_moments_μB": {"Co": 2.32}}, "list_of_orders": [{"order": "the ground state's order (spins opposed in all of the Co–Co pairs at 3.31 Å, none at 7.49 Å and none at 8.17 Å)", "energy_meV_per_magnetic_atom": -89}, {"order": "spins opposed in all of the Co–Co pairs at 3.31 Å, all at 7.49 Å and half at 8.17 Å", "energy_meV_per_magnetic_atom": -89}, {"order": "spins opposed in all of the Co–Co pairs at 3.31 Å, none at 7.49 Å and all at 8.17 Å", "energy_meV_per_magnetic_atom": -89}, {"order": "spins opposed in half of the Co–Co pairs at 3.31 Å, none at 7.49 Å and half at 8.17 Å", "energy_meV_per_magnetic_atom": -48}, {"order": "parallel spins", "energy_meV_per_magnetic_atom": 0}]}, "ground_state": {"method": "r²SCAN+rVV10", "program": "dft", "energy_above_hull_meV_per_atom": 0}, "notes_on_the_results": {"notes": ["By their coarse meshes of k-points, the list's energies can be several meV off.", "Spins are opposed in all of the Co–Co pairs at 3.29 Å. The spins form alternating (001) layers, 3.3 Å apart.", "This is the lowest state found from nine collinear starts. The list's distances and energies, per Co, are from rougher runs with fewer k-points, on the structure relaxed from parallel spins. With the two compared states relaxed and with the full k-points, this state lies 93 meV per Co below parallel spins. The list leaves out further states, from −48 up."]}}